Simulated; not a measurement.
{"formula": "CaMgP2O7", "space_group": "P-1", "property": "effective masses", "method": {"name": "r²SCAN without spin–orbit coupling or phonons, as the bare bands' conductivity masses, averaged over each edge's carriers at 300 K", "program": "The DFT code and BoltzTraP2 26.3.1", "known_error": "We have no test on bands as narrow as its holes', whose masses depend strongly on the functional, and whose real carriers often hop as small polarons, while in our tests the electrons' masses of 12 semiconductors were 8% off HSE06's."}, "notes": ["A carrier's mass is the harmonic mean over directions.", "The distance to the next band is the least at one k-point, among the states within 0.1 eV of the edge.", "The remaining notes are on the crystal's structure and ground state.", "The gap in r²SCAN is typically 20 to 30% too narrow, by our tests."], "values": {"electron_mass_mₑ": 0.51, "electron_masses_by_direction_mₑ": {"at 18° from the normal to the ab plane": 0.47, "at 18° from [110]": 0.51, "at 15° from [1−1−1]": 0.56}, "electron_density_of_states_mass_mₑ": 0.5, "effective_density_of_conduction_states_at_300_K_per_cm3": 9e+18, "conduction_bottom_at": "Γ", "distance_to_the_next_conduction_band_eV": 1.15, "hole_mass_mₑ": 9.6, "hole_masses_by_direction_mₑ": {"at 15° from [1−11]": 4.6, "at 18° from [011]": 17, "at 14° from [11−1]": 31}, "hole_density_of_states_mass_mₑ": 12, "effective_density_of_valence_states_at_300_K_per_cm3": 1e+21, "valence_top_at": "Γ", "distance_to_the_next_valence_band_eV": 0.2}, "structure": {"cell": {"a": 6.437, "b": 6.531, "c": 6.622, "alpha": 66.14, "beta": 87.03, "gamma": 82.52}, "sites": [["Ca", "2i", 0.14, 0.2313, 0.3203], ["Mg", "2i", 0.3512, 0.4017, 0.7251], ["P", "2i", 0.142, 0.7307, 0.2493], ["P", "2i", 0.3709, 0.8615, 0.8276], ["O", "2i", 0.029, 0.3949, 0.7828], ["O", "2i", 0.066, 0.8838, 0.3631], ["O", "2i", 0.2195, 0.8947, 0.0169], ["O", "2i", 0.2716, 0.7066, 0.7534], ["O", "2i", 0.3283, 0.5542, 0.3646], ["O", "2i", 0.3743, 0.1023, 0.6575], ["O", "2i", 0.4158, 0.244, 0.063]], "relaxed_in": "r²SCAN", "starting_structure": "a guess, made by putting other elements into another crystal's structure, and relaxing or resizing it with learned potentials"}, "ground_state": {"method": "r²SCAN", "program": "dft", "energy_above_hull_meV_per_atom": 0, "magnetic_order": "none"}, "run_times": {"this_property": ["r²SCAN single point with band energies, 5 runs (22 atoms, 48 k-points): from 13 s (bands at 222 k-points) to 21 s (bands at 320 k-points) on 16 vCPUs (AMD EPYC), summing to 87 s.", "BoltzTraP2, band interpolation and Boltzmann transport (22 atoms, 3 bands, 608 irreducible k-points): 12 s on 4 vCPUs (AMD EPYC).", "Together these used 24 vCPU-minutes."]}}